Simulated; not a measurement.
{"formula": "Y8SiBi5", "space_group": "I-4", "property": "Bader charges", "method": {"name": "r²SCAN+rVV10, with Bader's analysis of the density", "program": "our DFT code", "known_error": "In our tests on over 100 crystals, our DFT code's and VASP's mean charges of an element differed by 0.01 e in the median, and by about 0.3 e at most, in perchlorates, where our DFT code's match a calculation with all the electrons."}, "notes": ["A Bader charge is not an oxidation state: in a salt it's usually smaller, and in an alloy it also counts how the atoms share the space.", "Our own script averages the atoms' charges, and gives any maximum of the density on a bond between two like atoms of a non-metal or metalloid to those atoms.", "Electrons between the atoms, as in an electride, count as an atom's unless the density has a maximum there.", "The values leave out spin–orbit coupling."], "caution": "The crystal's structure or ground state is in some doubt; see the notes after the results.", "structure": {"cell": {"a": 9.209, "c": 9.377}, "sites": [["Y", "8g", 0.07, 0.1747, 0.2925], ["Y", "8g", 0.0731, 0.3026, 0.949], ["Si", "2a", 0, 0, 0], ["Bi", "2c", 0, 0.5, 0.25], ["Bi", "8g", 0.1178, 0.253, 0.6202]], "relaxed_in": "r²SCAN+rVV10", "starting_structure": "a guess, made by putting other elements into a known structure and scaling its cell"}, "values": {"mean_charges_e": {"Y": 1.47, "Si": -2.37, "Bi": -1.88}, "mean_basin_volumes_Å3": {"Y": 18.5, "Si": 36.8, "Bi": 42.5}}, "ground_state": {"method": "r²SCAN+rVV10", "program": "our DFT code", "energy_above_hull_meV_per_atom": 59, "magnetic_order": "ferromagnetic"}, "notes_on_the_results": {"notes": ["The remaining notes are on the crystal's structure and ground state.", "DFT often gives a metal weak moments that the real one lacks, so this one's may not be real."]}, "run_times": {"this_property": ["Our DFT code, r²SCAN+rVV10 single point with Bader charges (14 atoms, 6×6×6 k-mesh, spin-polarised): 2.4 min on 16 vCPUs (Intel Xeon)."]}}